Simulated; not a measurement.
{"formula": "Pd31Si12", "space_group": "P321", "property": "orbital make-up of the electronic states", "method": {"name": "r²SCAN, with Löwdin's projections of the states", "program": "our DFT code", "known_error": "In our tests on 61 crystals, our DFT code and VASP agreed within 0.05 eV on a centre and 1 point on a share nine times in ten, but another choice of orbitals often changes a share by 10 to 60% of itself, and typically moves a centre by 0.1 eV, or by 0.3 for an early metal's d and 0.7 for a metal's p."}, "notes": ["Our DFT code projects the states on free atoms' orbitals, made orthogonal by Löwdin's method, and our own script averages over energy, so counts and shares are approximate.", "A shell's centre is the mean energy of the middle 80% of its filled states, over all its element's atoms, and its marks are the means around their 10% and 90% points. Its count includes its share of the bonds, so a formally empty shell has one too.", "Energies are from the Fermi level, and states are counted down to −12 eV, or −17 for Si 3p. A shell may have gaps between its marks, so its centre is a mean and needn't be a level. Weight in a distant band can pull a mark far out, and the centre too.", "Densities of states are of both spins, and are converged to about 5%, except beside narrow peaks and in dips. Those at the Fermi level are averaged over about 0.1 eV, so beside a steep edge they take in its tail.", "The rest of the states lies in shells that aren't named, such as most elements' outer s, or in no orbital, as between the atoms. Most metals' empty p shells aren't projected on, so their neighbours' counts and shares take in part of that weight."], "structure": {"cell": {"a": 7.116, "c": 13.951}, "sites": [["Pd", "1a", 0, 0, 0], ["Pd", "2c", 0, 0, 0.4066], ["Pd", "2d", "1/3", "2/3", 0.0626], ["Pd", "2d", "1/3", "2/3", 0.5702], ["Pd", "6g", 0.0586, 0.7022, 0.701], ["Pd", "6g", 0.0603, 0.3559, 0.1926], ["Pd", "6g", 0.0912, 0.6899, 0.9075], ["Pd", "6g", 0.1013, 0.4261, 0.4075], ["Si", "2c", 0, 0, 0.2332], ["Si", "2d", "1/3", "2/3", 0.278], ["Si", "2d", "1/3", "2/3", 0.7828], ["Si", "3e", 0.3491, 0, 0], ["Si", "3f", 0.6757, 0, 0.5]], "relaxed_in": "r²SCAN", "starting_structure": "a guess, made by putting other elements into another crystal's structure, and relaxing or resizing it with learned potentials"}, "values": {"filled_shells": {"Pd 4d": {"electrons_per_atom": 9.3, "centre_eV": -3.34, "lower_mark_eV": -5.6, "upper_mark_eV": -1.4}, "Si 3p": {"electrons_per_atom": 2.7, "centre_eV": -4.47, "lower_mark_eV": -6.4, "upper_mark_eV": -0.7}}, "states_at_the_fermi_level_per_eV_per_atom": 0.4, "mean_states_per_eV_per_atom_in_ranges_from_the_fermi_level": {"−1.5 to 0 eV": 0.65, "−0.3 to 0 eV": 0.44, "0 to 0.3 eV": 0.39, "0 to 1.5 eV": 0.27}, "shares_at_the_fermi_level_percent": {"Pd 4d": 51, "Si 3p": 30, "the rest": 19}, "states_at_the_fermi_level_per_eV_per_atom_of_its_element": {"Pd 4d": 0.28, "Si 3p": 0.43}}, "ground_state": {"method": "r²SCAN", "program": "our DFT code", "energy_above_hull_meV_per_atom": 51, "magnetic_order": "none"}, "notes_on_the_results": {"notes": ["Within 1.5 eV of the Fermi level the density of states, per eV and atom and averaged over about 0.1 eV, is highest (1.28) at the lower end of that range. Within 1.5 eV of the Fermi level it is lowest (0.17) at +0.80 eV."]}, "run_times": {"this_property": ["Our DFT code, r²SCAN single point with density of states (43 atoms, 108 k-points, 605-point k-mesh for the density of states): 6.7 min on 16 vCPUs (Intel Xeon)."]}}